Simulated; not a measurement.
{"series": "The midpoint of the slip by 1/3[1 -1 0 0] on (0 0 0 1) in hcp Ru(1−x)Ta(x)", "what_changes": "the composition", "about": "These values are gathered from the members' own records, and the series may have further members that aren't given here. A pair of members is compared in the methods that have both. The methods disagree on it if two put it in opposite orders, each by more than any stated margin, and it's otherwise too close to tell if one is within that margin. Signs are counted likewise. A percentage is null where the mean size is within the margin. Agreement between methods doesn't show that they're right.", "quantities": [{"quantity": "the fault's energy, in mJ/m²", "methods_and_checks": ["r²SCAN relaxed a member in the DFT code, with plane waves and PAW, and any other functional is a single point on that structure, scaled to its own volume but for HSE06 and TASK. The energy of slip hasn't been checked against measurements."], "members": [{"member": "x = 0", "r2SCAN": 975.0, "PBEsol": 999.0, "RPBE": 872.0}, {"member": "x = 0.083", "note": "Its 3 quasirandom cells span 4.8 mJ/m².", "r2SCAN": 838.0, "PBEsol": 864.0, "RPBE": 753.0}, {"member": "x = 0.167", "note": "Its 3 quasirandom cells span 28.0 mJ/m².", "r2SCAN": 645.0, "PBEsol": 675.0, "RPBE": 585.0}], "agreement": {"margin": 3.0, "all methods": {"on_each_member's_sign": {"agree": 3, "disagree": 0}, "on_each_pair's_order": {"agree": 3, "disagree": 0}}, "PBEsol against r2SCAN": {"on_each_member's_sign": {"agree": 3, "disagree": 0}, "on_each_pair's_order": {"agree": 3, "disagree": 0}, "mean_difference": 26.7, "mean_absolute_difference_as_percent_of_the_mean_size": 3.3, "mean_absolute_difference_in_changes_between_members_as_percent_of_their_mean_size": 1.8}, "RPBE against r2SCAN": {"on_each_member's_sign": {"agree": 3, "disagree": 0}, "on_each_pair's_order": {"agree": 3, "disagree": 0}, "mean_difference": -82.7, "mean_absolute_difference_as_percent_of_the_mean_size": 10.1, "mean_absolute_difference_in_changes_between_members_as_percent_of_their_mean_size": 13.0}}}]}